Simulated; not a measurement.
{"formula": "YPt3Al5", "space_group": "Pnma", "property": "orbital make-up of the electronic states", "method": {"name": "r²SCAN, with Löwdin's projections of the states", "program": "our DFT code", "known_error": "In our tests on 61 crystals, our DFT code and VASP agreed within 0.05 eV on a centre and 1 point on a share nine times in ten, but another choice of orbitals often changes a share by 10 to 60% of itself, and typically moves a centre by 0.1 eV, or by 0.3 for an early metal's d and 0.7 for a metal's p."}, "notes": ["Our DFT code projects the states on free atoms' orbitals, made orthogonal by Löwdin's method, and our own script averages over energy, so counts and shares are approximate.", "A shell's centre is the mean energy of the middle 80% of its filled states, over all its element's atoms, and its marks are the means around their 10% and 90% points. Its count includes its share of the bonds, so a formally empty shell has one too.", "Energies are from the Fermi level, and states are counted down to −12 eV, or −17 for Y 4d and Al 3p. A shell may have gaps between its marks, so its centre is a mean and needn't be a level. Weight in a distant band can pull a mark far out, and the centre too.", "Densities of states are of both spins, and are converged to about 5%, except beside narrow peaks and in dips. Those at the Fermi level are averaged over about 0.1 eV, so beside a steep edge they take in its tail.", "The rest of the states lies in shells that aren't named, such as most elements' outer s, or in no orbital, as between the atoms. Most metals' empty p shells aren't projected on, so their neighbours' counts and shares take in part of that weight.", "The d shell of Y is wide enough to take in part of the neighbours' states, so its weight in the filled states and at the Fermi level can be too high.", "These states are calculated without spin–orbit coupling, which would split Pt 5d."], "values": {"filled_shells": {"Y 4d": {"electrons_per_atom": 2.0, "centre_eV": -2.66, "lower_mark_eV": -6.5, "upper_mark_eV": -0.3}, "Pt 5d": {"electrons_per_atom": 9.0, "centre_eV": -4.35, "lower_mark_eV": -5.9, "upper_mark_eV": -2.7}, "Al 3p": {"electrons_per_atom": 2.2, "centre_eV": -4.09, "lower_mark_eV": -8.2, "upper_mark_eV": -0.7}}, "states_at_the_fermi_level_per_eV_per_atom": 0.31, "mean_states_per_eV_per_atom_in_ranges_from_the_fermi_level": {"−1.5 to 0 eV": 0.38, "−0.3 to 0 eV": 0.32, "0 to 0.3 eV": 0.34, "0 to 1.5 eV": 0.28}, "shares_at_the_fermi_level_percent": {"Al 3p": 46, "Y 4d": 20, "Pt 5d": 16, "the rest": 18}, "states_at_the_fermi_level_per_eV_per_atom_of_its_element": {"Y 4d": 0.57, "Pt 5d": 0.15, "Al 3p": 0.26}}, "structure": {"cell": {"a": 20.468, "b": 4.086, "c": 7.317}, "sites": [["Y", "4c", 0.1394, 0.25, 0.1171], ["Pt", "4c", 0.2407, 0.25, 0.6267], ["Pt", "4c", 0.4147, 0.25, 0.9192], ["Pt", "4c", 0.4262, 0.25, 0.3402], ["Al", "4c", 0.0164, 0.25, 0.3847], ["Al", "4c", 0.1184, 0.25, 0.6468], ["Al", "4c", 0.2911, 0.25, 0.9356], ["Al", "4c", 0.2992, 0.25, 0.3201], ["Al", "4c", 0.4921, 0.25, 0.6308]], "relaxed_in": "r²SCAN", "starting_structure": "a guess, made by putting other elements into another crystal's structure, and relaxing or resizing it with learned potentials"}, "ground_state": {"method": "r²SCAN", "program": "our DFT code", "energy_above_hull_meV_per_atom": 0, "magnetic_order": "none"}, "notes_on_the_results": {"notes": ["Within 1.5 eV of the Fermi level the density of states, per eV and atom and averaged over about 0.1 eV, is highest (0.46) at −1.10 eV. Within 1.5 eV of the Fermi level it is lowest (0.22) at +1.45 eV."]}, "run_times": {"this_property": ["Our DFT code, r²SCAN single point with density of states (36 atoms, 135 k-points, 576-point k-mesh for the density of states): 2.5 min on 16 vCPUs (AMD EPYC)."]}}